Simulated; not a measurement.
{"material": "amorphous Si₇₄Y₁₈Al₈ oxynitride with 8% N", "family": "silicate, aluminate and oxynitride glasses", "design": {"Al": 8, "Mg": 0, "Sr": 0, "La": 0, "Y": 18, "Sc": 0, "Ta": 0, "Ti": 0, "nitrogen": 8}, "nominal_atomic_percent": {"Si": 26.45, "Y": 6.43, "Al": 2.86, "O": 59.12, "N": 5.14}, "method": "One small cell of this glass, which a learned potential quenched from the melt. r²SCAN in the DFT code relaxed the atoms without spin, in a cell whose volume the potential had set, and HSE06 was run on the result. A gap lies between a cell's highest filled and lowest empty levels at Γ, so tail and defect states count. The formation energy is from the elements' crystals and O₂ and N₂ molecules, with no correction. The quench is many orders of magnitude faster than any real melt's, and the glass has no hydrogen or pores, so a deposited film may be denser or lighter. This composition may crystallise, unmix or lose nitrogen when it is really melted.", "check_against_measurements": "None of these values has been checked against measurements.", "atoms_in_the_cell": {"Al": 3, "N": 4, "O": 48, "Si": 21, "Y": 5}, "shows_crystalline_order": false, "formation_energy_ev_per_atom": -2.901, "r2scan_gap_ev": 4.353, "hse06_gap_ev": 5.322, "relaxation": {"converged": true, "steps": 8, "energy_change_ev": -0.149, "largest_force_left_ev_per_angstrom": 0.02}, "structure_from_the_learned_potential": {"cubic_cell_side_angstrom": 10.422, "positions_angstrom": {"Al": [[4.231, 9.396, 10.096], [0.707, 7.537, 7.797], [4.974, 10.199, 2.837]], "N": [[2.668, 9.47, 6.513], [6.56, 7.057, 4.612], [3.141, 2.525, 1.17], [6.929, 1.221, 7.894]], "O": [[6.809, 1.313, 5.222], [9.528, 2.77, 5.266], [1.447, 9.313, 3.974], [7.756, 3.798, 1.296], [2.951, 0.281, 9.716], [1.126, 4.598, 1.361], [0.484, 9.098, 8.724], [5.793, 9.787, 9.608], [1.834, 7.015, 0.722], [9.352, 5.119, 3.86], [2.413, 5.951, 3.158], [10.042, 1.48, 8.351], [0.636, 7.672, 6.016], [9.402, 7.237, 8.413], [7.129, 3.641, 4.212], [4.154, 10.203, 4.304], [8.04, 8.699, 6.099], [8.293, 7.872, 2.902], [1.401, 3.954, 4.465], [0.762, 1.471, 3.779], [8.271, 5.061, 6.118], [3.537, 5.396, 5.492], [9.41, 4.032, 8.945], [8.325, 9.766, 8.953], [1.354, 2.922, 9.671], [0.188, 10.204, 6.114], [1.56, 2.158, 6.311], [1.902, 6.578, 8.498], [5.388, 9.019, 6.304], [5.933, 8.821, 2.526], [8.008, 1.656, 2.708], [1.59, 0.288, 1.622], [3.877, 7.733, 9.873], [4.487, 1.015, 6.605], [9.309, 8.257, 0.434], [5.275, 4.021, 1.401], [9.648, 2.177, 0.502], [6.516, 6.178, 2.054], [5.426, 1.78, 2.898], [3.881, 3.734, 3.592], [0.141, 7.102, 2.533], [7.246, 1.259, 0.233], [6.394, 6.712, 7.154], [3.119, 4.981, 10.145], [4.106, 10.32, 1.327], [6.663, 5.407, 9.954], [5.776, 3.374, 6.72], [9.865, 9.792, 2.523]], "Si": [[6.869, 2.08, 3.77], [6.578, 4.91, 1.028], [9.438, 8.647, 9.305], [6.675, 7.486, 2.997], [4.387, 3.029, 2.248], [8.173, 2.238, 1.152], [0.77, 2.564, 5.006], [2.755, 6.583, 9.851], [6.996, 0.352, 9.304], [8.644, 4.105, 4.851], [9.569, 8.3, 2.006], [0.828, 0.064, 3.023], [2.179, 3.8, 0.358], [6.571, 7.946, 6.084], [5.92, 1.791, 6.716], [2.764, 4.785, 4.253], [10.128, 2.7, 9.421], [2.845, 0.867, 0.828], [1.321, 9.163, 5.592], [1.342, 6.122, 1.965], [4.138, 9.976, 5.894]], "Y": [[1.656, 0.686, 7.837], [5.633, 5.177, 5.641], [8.68, 0.42, 6.743], [7.969, 5.47, 8.327], [9.161, 6.986, 4.857]]}}, "structure_relaxed_by_dft": {"cubic_cell_side_angstrom": 10.422, "positions_angstrom": {"Al": [[4.239, 9.377, 10.082], [0.74, 7.572, 7.783], [4.959, 10.166, 2.853]], "N": [[2.669, 9.445, 6.514], [6.589, 7.042, 4.622], [3.155, 2.53, 1.178], [6.939, 1.222, 7.895]], "O": [[6.779, 1.278, 5.229], [9.544, 2.785, 5.243], [1.483, 9.324, 3.96], [7.722, 3.749, 1.316], [2.973, 0.284, 9.708], [1.141, 4.592, 1.386], [0.5, 9.124, 8.711], [5.79, 9.758, 9.554], [1.804, 7.012, 0.7], [9.311, 5.109, 3.8], [2.399, 6.001, 3.161], [10.061, 1.478, 8.353], [0.62, 7.69, 5.998], [9.43, 7.248, 8.417], [7.142, 3.629, 4.256], [4.145, 10.229, 4.316], [8.051, 8.685, 6.14], [8.286, 7.917, 2.893], [1.368, 3.985, 4.425], [0.762, 1.484, 3.737], [8.349, 5.073, 6.125], [3.478, 5.453, 5.491], [9.361, 3.992, 9.023], [8.337, 9.776, 8.96], [1.337, 2.894, 9.72], [0.207, 10.233, 6.08], [1.599, 2.173, 6.246], [1.914, 6.578, 8.479], [5.404, 9.011, 6.275], [5.906, 8.79, 2.528], [7.985, 1.611, 2.732], [1.626, 0.275, 1.603], [3.884, 7.713, 9.884], [4.47, 0.982, 6.658], [9.331, 8.265, 0.42], [5.245, 4.077, 1.411], [9.616, 2.113, 0.526], [6.568, 6.17, 2.063], [5.418, 1.818, 2.92], [3.86, 3.781, 3.594], [0.131, 7.109, 2.53], [7.201, 1.236, 0.244], [6.404, 6.708, 7.159], [3.101, 4.977, 10.149], [4.139, 10.328, 1.323], [6.682, 5.41, 9.974], [5.732, 3.345, 6.692], [9.896, 9.793, 2.506]], "Si": [[6.865, 2.085, 3.804], [6.592, 4.906, 1.038], [9.464, 8.663, 9.286], [6.685, 7.472, 3.01], [4.395, 3.058, 2.262], [8.139, 2.195, 1.17], [0.779, 2.573, 4.967], [2.745, 6.578, 9.846], [6.987, 0.342, 9.299], [8.659, 4.121, 4.844], [9.568, 8.301, 1.993], [0.857, 0.065, 3.005], [2.176, 3.797, 0.376], [6.586, 7.939, 6.095], [5.896, 1.773, 6.737], [2.737, 4.825, 4.249], [10.106, 2.666, 9.457], [2.881, 0.873, 0.814], [1.324, 9.166, 5.578], [1.335, 6.13, 1.96], [4.142, 9.96, 5.911]], "Y": [[1.676, 0.729, 7.785], [5.567, 5.194, 5.69], [8.684, 0.412, 6.734], [7.991, 5.48, 8.345], [9.133, 6.962, 4.847]]}}, "run_times": ["a learned potential's quench at 7 K/ps in LAMMPS, 4 melts to a run, 4 runs (400 atoms): 3,983 to 4,786 s each on 4 vCPUs (AMD EPYC).", "a learned potential's quench of 6 small cells in LAMMPS (81 atoms): 250 s on 4 vCPUs (AMD EPYC).", "r²SCAN relaxation, 6 runs (79 to 81 atoms): 16 to 44 s each on 16 vCPUs (AMD EPYC, Intel Xeon).", "r²SCAN single point, 6 runs (79 to 81 atoms): 6 to 14 s each on 16 vCPUs (AMD EPYC, Intel Xeon).", "HSE06 single point, 6 runs (79 to 81 atoms): 11 to 24 s each on 16 vCPUs (AMD EPYC, Intel Xeon)."]}